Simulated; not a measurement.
{"material": "Pm-3m Ca₃PN(110) on Pnma LaYO₃(100)", "family": "junctions of semiconductors and insulators", "design": {"substrate": "LaYO3", "film": "Ca3PN", "fit": 1}, "method": "One abrupt interface between two stoichiometric slabs in vacuum, at 0 K, with the film strained to the substrate. Indices are on the axes of each space group's standard setting. Each crystal was relaxed beforehand in r²SCAN+rVV10 in VASP. The learned potential PET-MAD ranked its faces and endings, and with D3 chose the arrangement, and but for magnetic metals and some other magnets set the film's thinning and inner displacements and each slab's far face, which DFT holds as they are. r²SCAN+rVV10 in our DFT code (PAW, 480 eV, dipole correction) relaxed up to 6 Å on each side of the interface, and the same atoms of each slab alone, for up to three pairs of endings. The values are those of the pair with the highest work of separation less the cost of its two cuts, which is the potential's less what the bare slabs gain in DFT. Band edges are those of the unstrained bulk crystals in HSE06, plus any spin–orbit shift from r²SCAN in VASP, lined up by the atoms' potentials in each slab's middle, and followed to the interface along any field there.", "check_against_measurements": {"summary": "The valence offsets were compared with published measurements on 103 pairs, whatever face was measured, and the conduction offsets on 40, many of them derived from measured gaps. They were 0.91 and 0.93 eV off (root mean square). Half of the valence offsets were within 0.38 eV, but 19 missed by over 1 eV, and the worst by 3.9 eV. Sorted afterwards, those with a face that is said to be made neutral by a partly filled plane, or with a warning of a field, did no better than predicting no change, and those with a gap of over 6 eV were about 1.2 eV off. The work and the dipole are unchecked. About a fifth of the library was added after this comparison: most of its magnets, ordered alloys and semimetals, every crystal of over 24 atoms, and those with Pr, Nd or a noble gas.", "properties": {"valence offset": {"bar": "missed, with a mean error in a change of 0.92 eV, against a bar of 0.35 and 1.76 for predicting no change", "least_change_taken_as_resolved": "0.95 eV"}, "conduction offset": {"bar": "missed, with a mean error in a change of 0.70 eV, against a bar of 0.35 and 1.42 for predicting no change", "least_change_taken_as_resolved": "0.95 eV"}}}, "warnings": ["Nothing tests how far the two crystals would react in time, or whether this interface could be grown. Other faces, endings or oxygen contents can give very different values."], "caution": "Some of these results are doubtful; see the notes after them.", "substrate": {"formula": "LaYO3", "space_group": "Pnma", "lattice_lengths_A": [6.075, 8.487, 5.868], "face": "(100)", "cells_in_the_ending": 1, "outer_planes_before_relaxing": "O₂, LaO at 0.8 Å, Y₂ at 1.2 Å, LaO at 1.5 Å", "on_the_relaxed_bare_face": "each element's outermost atom lies at a depth of 0.0 Å for O, 0.6 Å for La and 0.8 Å for Y", "hse06_gap_eV": 6.36, "r2scan_rvv10_gap_without_spin_orbit_coupling_eV": 4.99, "spin_orbit_coupling_included": true, "bare_ionisation_energy_eV": 6.53, "bare_electron_affinity_eV": 0.17}, "film": {"formula": "Ca3PN", "space_group": "Pm-3m", "lattice_lengths_A": [4.697, 4.697, 4.697], "face": "(110)", "cells_in_the_ending": 1, "outer_planes_before_relaxing": "Ca, CaPN at 1.7 Å (the cut goes through a plane of Ca₂, and leaves it partly filled, with Ca)", "on_the_relaxed_bare_face": "each element's outermost atom lies at a depth of 0.0 Å for Ca, 1.2 Å for N and 1.3 Å for P", "note": "The lattice lengths are the unstrained crystal's, and the bare levels the strained film's.", "hse06_gap_eV": 1.62, "r2scan_rvv10_gap_without_spin_orbit_coupling_eV": 1.11, "spin_orbit_coupling_included": false, "bare_ionisation_energy_eV": 2.42, "bare_electron_affinity_eV": 0.8}, "fit": "3 cells of Ca₃PN(110) on 2 of LaYO₃(100), with [1-11] along [010], in 99.6 Å² and 225 atoms; the film is strained by +4.3% and +2.0% in the plane and −1.5% along its normal", "values": {"valence_offset_eV": 3.32, "conduction_offset_eV": -1.41, "work_of_separation_J_per_m2": 0.97, "shortest_distance_across_A": 2.22, "interface_dipole_eV": -0.78, "alignment": "straddling (type I), with the lower conduction edge in Ca₃PN and the higher valence edge in Ca₃PN"}, "standard_errors": {}, "definitions": {"valence_offset_eV": "The film's valence edge less the substrate's.", "conduction_offset_eV": "The film's conduction edge less the substrate's.", "work_of_separation_J_per_m2": "The energy to part the interface into two relaxed slabs, with the film still strained.", "shortest_distance_across_A": "The shortest distance between an atom of the substrate and one of the film.", "interface_dipole_eV": "How far joining raises the film's levels against the substrate's, from where a common vacuum level puts them."}, "search": ["the learned potential PET-MAD, with D3's dispersion, relaxed 32 placings, and has a work of separation of 1.01 J/m² for this one", "LaYO₃ ends, before relaxing and in one cell of its face, in O₂, LaO at 0.8 Å, Y₂ at 1.2 Å, LaO at 1.5 Å", "Ca₃PN ends, before relaxing and in one cell of its face, in Ca, CaPN at 1.7 Å (the cut goes through a plane of Ca₂, and leaves it partly filled, with Ca)"], "other_endings": [], "bonding": "shortest distance across 2.22 Å (Ca–O, the film's atom first); contacts within 1.17 times their covalent radii and 0.7 Å of both atoms' shortest: Ca–O 5.0 per nm² at 2.22–2.37 Å, P–La 1.0 per nm² at 2.99 Å, P–Y 1.0 per nm² at 3.26 Å", "structure": {"cell_A": [[0.0, 8.487, 0.0], [-11.735, 0.0, 0.0], [0.0, 0.0, 53.76]], "symbols": "O O O La Y Y La O O O O O O La Y Y La O O O O O O La Y Y La O O O O O O La Y Y La O O O O O O La Y Y La O O O O O O La Y Y La O O O O O O La Y Y La O O O O O O La Y Y La O O O O O O La Y Y La O O O O O O La Y Y La O O O O O O La Y Y La O O O O O O La Y Y La O O O Ca Ca P N Ca Ca Ca P N Ca Ca Ca P N Ca Ca Ca P N Ca Ca Ca P N Ca Ca Ca P N Ca Ca Ca P N Ca Ca Ca P N Ca Ca Ca P N Ca Ca Ca P N Ca Ca Ca P N Ca Ca Ca P N Ca Ca Ca P N Ca Ca Ca P N Ca Ca Ca P N Ca Ca Ca P N Ca Ca Ca P N Ca Ca Ca P N Ca Ca Ca P N Ca Ca Ca P N Ca Ca Ca P N Ca", "substrate_atoms": 120, "positions_from_the_learned_potential_A": [[-0.75, 4.11, 6.61], [-0.75, 0.13, 6.61], [-3.59, 2.12, 7.08], [-5.92, 6.36, 7.26], [-2.77, 0.1, 7.47], [-2.77, 4.14, 7.47], [-11.67, 2.12, 7.56], [-2.29, 6.36, 7.68], [-4.6, 4.88, 8.63], [-4.6, 7.86, 8.63], [-1.86, 3.69, 9.34], [-1.86, 0.55, 9.34], [-5.1, 2.12, 10.02], [-3.07, 6.37, 10.1], [-5.84, 0.01, 10.42], [-5.84, 4.23, 10.42], [-2.85, 2.12, 10.78], [-0.72, 6.37, 10.72], [-4.06, 4.83, 11.63], [-4.06, 7.9, 11.63], [-1.13, 3.66, 12.31], [-1.13, 0.59, 12.31], [-3.7, 2.12, 13.12], [-5.77, 6.37, 13.18], [-2.93, 0.0, 13.49], [-2.93, 4.24, 13.49], [-0.09, 2.12, 13.79], [-2.17, 6.37, 13.85], [-4.74, 4.83, 14.66], [-4.74, 7.9, 14.66], [-1.81, 3.66, 15.35], [-1.81, 0.59, 15.35], [-5.1, 2.12, 16.16], [-3.03, 6.37, 16.22], [-5.87, 0.0, 16.52], [-5.87, 4.24, 16.52], [-2.84, 2.12, 16.83], [-0.76, 6.37, 16.89], [-4.06, 4.83, 17.7], [-4.06, 7.9, 17.7], [-1.13, 3.66, 18.38], [-1.13, 0.59, 18.38], [-3.59, 2.1, 19.27], [-5.78, 6.34, 19.22], [-2.91, 8.44, 19.59], [-2.91, 4.26, 19.61], [-0.17, 2.11, 19.89], [-2.13, 6.35, 20.1], [-4.83, 4.73, 20.64], [-4.73, 7.86, 20.74], [-1.69, 3.59, 21.45], [-1.74, 0.5, 21.53], [-5.1, 2.1, 22.11], [-2.99, 6.41, 22.57], [-5.85, 8.45, 22.48], [-5.81, 4.26, 22.52], [-2.97, 2.05, 22.83], [-0.69, 6.37, 23.2], [-3.8, 4.35, 23.47], [-3.93, 8.32, 23.6], [-6.62, 4.11, 6.61], [-6.62, 0.13, 6.61], [-9.45, 2.12, 7.08], [-0.05, 6.36, 7.26], [-8.63, 0.1, 7.47], [-8.63, 4.14, 7.47], [-5.81, 2.12, 7.56], [-8.16, 6.36, 7.68], [-10.47, 4.88, 8.63], [-10.47, 7.86, 8.63], [-7.73, 3.69, 9.34], [-7.73, 0.55, 9.34], [-10.96, 2.12, 10.02], [-8.94, 6.37, 10.1], [-11.71, 0.01, 10.42], [-11.7, 4.23, 10.42], [-8.71, 2.12, 10.78], [-6.59, 6.37, 10.72], [-9.93, 4.83, 11.63], [-9.93, 7.9, 11.63], [-6.99, 3.66, 12.31], [-6.99, 0.59, 12.31], [-9.56, 2.12, 13.12], [-11.64, 6.37, 13.18], [-8.8, 0.0, 13.49], [-8.8, 4.24, 13.49], [-5.96, 2.12, 13.79], [-8.04, 6.37, 13.85], [-10.61, 4.83, 14.66], [-10.61, 7.9, 14.66], [-7.68, 3.66, 15.35], [-7.68, 0.59, 15.35], [-10.97, 2.12, 16.16], [-8.89, 6.37, 16.22], [0.0, 0.0, 16.52], [0.0, 4.24, 16.52], [-8.71, 2.12, 16.83], [-6.63, 6.37, 16.89], [-9.93, 4.83, 17.7], [-9.93, 7.9, 17.7], [-6.99, 3.66, 18.38], [-6.99, 0.59, 18.38], [-9.61, 2.14, 19.28], [-11.65, 6.38, 19.22], [-8.79, 0.03, 19.54], [-8.8, 4.24, 19.51], [-5.92, 2.15, 19.82], [-8.08, 6.38, 19.85], [-10.63, 4.84, 20.73], [-10.66, 7.93, 20.72], [-7.62, 3.7, 21.36], [-7.58, 0.7, 21.32], [-11.12, 2.14, 22.42], [-8.75, 6.34, 22.16], [-11.55, 8.44, 22.61], [-11.6, 4.32, 22.55], [-8.79, 2.23, 22.73], [-6.53, 6.35, 22.75], [-9.57, 4.62, 23.47], [-9.47, 8.24, 23.36], [-0.24, 5.92, 47.15], [-1.04, 2.87, 45.77], [-10.67, 8.29, 45.85], [-10.89, 4.4, 45.94], [-9.64, 2.58, 44.86], [-11.67, 5.48, 44.05], [-10.92, 0.17, 42.76], [-1.11, 2.98, 42.63], [-8.93, 1.54, 42.81], [-0.16, 5.83, 41.15], [-9.94, 3.0, 41.15], [-1.14, 3.0, 39.51], [-10.92, 0.17, 39.51], [-10.92, 4.41, 39.51], [-9.94, 3.0, 37.88], [-0.16, 5.83, 37.88], [-10.92, 0.17, 36.24], [-1.14, 3.0, 36.24], [-8.96, 1.58, 36.24], [-0.16, 5.83, 34.6], [-9.94, 3.0, 34.6], [-1.14, 3.0, 32.97], [-10.92, 0.17, 32.97], [-10.92, 4.41, 32.97], [-9.94, 3.0, 31.33], [-0.16, 5.83, 31.33], [-11.05, 0.39, 29.81], [-1.27, 2.87, 29.86], [-8.94, 1.58, 29.63], [-11.09, 5.94, 28.3], [-9.76, 2.63, 27.62], [-1.11, 3.11, 26.82], [-11.0, 0.17, 26.78], [-10.93, 4.49, 26.54], [-0.35, 6.24, 25.46], [-8.06, 0.26, 47.15], [-8.86, 5.7, 45.77], [-6.76, 2.64, 45.85], [-6.98, 7.23, 45.94], [-5.73, 5.4, 44.86], [-7.75, 8.31, 44.05], [-7.01, 3.0, 42.76], [-8.93, 5.81, 42.63], [-5.02, 4.37, 42.81], [-7.98, 0.17, 41.15], [-6.03, 5.83, 41.15], [-8.96, 5.83, 39.51], [-7.0, 3.0, 39.51], [-7.0, 7.24, 39.51], [-6.03, 5.83, 37.88], [-7.98, 0.17, 37.88], [-7.0, 3.0, 36.24], [-8.96, 5.83, 36.24], [-5.05, 4.41, 36.24], [-7.98, 0.17, 34.6], [-6.03, 5.83, 34.6], [-8.96, 5.83, 32.97], [-7.0, 3.0, 32.97], [-7.0, 7.24, 32.97], [-6.03, 5.83, 31.33], [-7.98, 0.17, 31.33], [-7.09, 3.08, 29.84], [-8.81, 5.74, 30.04], [-5.05, 4.28, 29.55], [-8.0, 8.11, 28.31], [-5.78, 5.95, 27.89], [-8.69, 4.98, 25.62], [-7.01, 2.45, 25.25], [-7.39, 6.82, 26.48], [-8.53, 8.41, 25.35], [-4.15, 3.09, 47.15], [-4.95, 0.04, 45.77], [-2.85, 5.46, 45.85], [-3.07, 1.57, 45.94], [-1.82, 8.23, 44.86], [-3.84, 2.65, 44.05], [-3.1, 5.83, 42.76], [-5.02, 0.15, 42.63], [-1.11, 7.2, 42.81], [-4.07, 3.0, 41.15], [-2.11, 0.17, 41.15], [-5.05, 0.17, 39.51], [-3.09, 5.83, 39.51], [-3.09, 1.58, 39.51], [-2.11, 0.17, 37.88], [-4.07, 3.0, 37.88], [-3.09, 5.83, 36.24], [-5.05, 0.17, 36.24], [-1.14, 7.24, 36.24], [-4.07, 3.0, 34.6], [-2.11, 0.17, 34.6], [-5.05, 0.17, 32.97], [-3.09, 5.83, 32.97], [-3.09, 1.58, 32.97], [-2.11, 0.17, 31.33], [-4.07, 3.0, 31.33], [-2.91, 5.65, 29.53], [-5.17, 0.08, 29.81], [-1.05, 7.21, 29.71], [-4.06, 2.43, 28.4], [-1.92, 8.43, 27.84], [-4.56, 0.13, 25.76], [-3.0, 6.07, 26.59], [-3.17, 1.95, 26.34], [-4.32, 3.81, 25.56]], "relaxed_positions_A": [[-0.75, 4.11, 6.61], [-0.75, 0.13, 6.61], [-3.59, 2.12, 7.08], [-5.92, 6.36, 7.26], [-2.77, 0.1, 7.47], [-2.77, 4.14, 7.47], [-11.67, 2.12, 7.56], [-2.29, 6.36, 7.68], [-4.6, 4.88, 8.63], [-4.6, 7.86, 8.63], [-1.86, 3.69, 9.34], [-1.86, 0.55, 9.34], [-5.1, 2.12, 10.02], [-3.07, 6.37, 10.1], [-5.84, 0.01, 10.42], [-5.84, 4.23, 10.42], [-2.85, 2.12, 10.78], [-0.72, 6.37, 10.72], [-4.06, 4.83, 11.63], [-4.06, 7.9, 11.63], [-1.13, 3.66, 12.31], [-1.13, 0.59, 12.31], [-3.7, 2.12, 13.12], [-5.77, 6.37, 13.18], [-2.93, 0.0, 13.49], [-2.93, 4.24, 13.49], [-0.09, 2.12, 13.79], [-2.17, 6.37, 13.85], [-4.74, 4.83, 14.66], [-4.74, 7.9, 14.66], [-1.81, 3.66, 15.35], [-1.81, 0.59, 15.35], [-5.1, 2.12, 16.16], [-3.03, 6.37, 16.22], [-5.87, 0.0, 16.52], [-5.87, 4.24, 16.52], [-2.84, 2.12, 16.83], [-0.76, 6.37, 16.89], [-4.06, 4.83, 17.7], [-4.06, 7.9, 17.7], [-1.13, 3.66, 18.38], [-1.13, 0.59, 18.38], [-3.58, 2.11, 19.23], [-5.78, 6.35, 19.27], [-2.9, 8.46, 19.6], [-2.9, 4.25, 19.62], [-0.17, 2.12, 19.93], [-2.13, 6.36, 20.05], [-4.78, 4.76, 20.68], [-4.74, 7.92, 20.72], [-1.68, 3.62, 21.44], [-1.72, 0.52, 21.5], [-5.03, 2.11, 22.06], [-3.02, 6.39, 22.49], [-5.83, 8.49, 22.53], [-5.8, 4.24, 22.56], [-2.94, 2.06, 22.88], [-0.71, 6.37, 23.2], [-3.79, 4.36, 23.48], [-3.9, 8.3, 23.59], [-6.62, 4.11, 6.61], [-6.62, 0.13, 6.61], [-9.45, 2.12, 7.08], [-0.05, 6.36, 7.26], [-8.63, 0.1, 7.47], [-8.63, 4.14, 7.47], [-5.81, 2.12, 7.56], [-8.16, 6.36, 7.68], [-10.47, 4.88, 8.63], [-10.47, 7.86, 8.63], [-7.73, 3.69, 9.34], [-7.73, 0.55, 9.34], [-10.96, 2.12, 10.02], [-8.94, 6.37, 10.1], [-11.71, 0.01, 10.42], [-11.7, 4.23, 10.42], [-8.71, 2.12, 10.78], [-6.59, 6.37, 10.72], [-9.93, 4.83, 11.63], [-9.93, 7.9, 11.63], [-6.99, 3.66, 12.31], [-6.99, 0.59, 12.31], [-9.56, 2.12, 13.12], [-11.64, 6.37, 13.18], [-8.8, 0.0, 13.49], [-8.8, 4.24, 13.49], [-5.96, 2.12, 13.79], [-8.04, 6.37, 13.85], [-10.61, 4.83, 14.66], [-10.61, 7.9, 14.66], [-7.68, 3.66, 15.35], [-7.68, 0.59, 15.35], [-10.97, 2.12, 16.16], [-8.89, 6.37, 16.22], [0.0, 0.0, 16.52], [0.0, 4.24, 16.52], [-8.71, 2.12, 16.83], [-6.63, 6.37, 16.89], [-9.93, 4.83, 17.7], [-9.93, 7.9, 17.7], [-6.99, 3.66, 18.38], [-6.99, 0.59, 18.38], [-9.6, 2.13, 19.27], [-11.64, 6.37, 19.23], [-8.79, 0.04, 19.55], [-8.79, 4.23, 19.52], [-5.91, 2.13, 19.82], [-8.09, 6.38, 19.82], [-10.63, 4.8, 20.74], [-10.65, 7.94, 20.73], [-7.59, 3.69, 21.34], [-7.56, 0.68, 21.31], [-11.15, 2.13, 22.44], [-8.72, 6.35, 22.18], [-11.55, 8.42, 22.63], [-11.59, 4.33, 22.6], [-8.81, 2.23, 22.72], [-6.48, 6.36, 22.67], [-9.56, 4.62, 23.47], [-9.49, 8.22, 23.38], [-0.24, 5.87, 47.25], [-1.05, 2.83, 45.87], [-10.68, 8.25, 45.95], [-10.9, 4.35, 46.04], [-9.65, 2.53, 44.96], [-11.67, 5.44, 44.16], [-10.93, 0.13, 42.87], [-1.12, 2.93, 42.74], [-8.94, 1.49, 42.91], [-0.17, 5.78, 41.25], [-9.95, 2.95, 41.25], [-1.14, 2.95, 39.61], [-10.92, 0.12, 39.61], [-10.92, 4.37, 39.61], [-9.95, 2.95, 37.98], [-0.17, 5.78, 37.98], [-10.92, 0.12, 36.34], [-1.14, 2.95, 36.34], [-8.97, 1.54, 36.34], [-0.17, 5.78, 34.71], [-9.95, 2.95, 34.71], [-1.14, 2.95, 33.07], [-10.92, 0.12, 33.07], [-10.92, 4.37, 33.07], [-9.95, 2.95, 31.43], [-0.17, 5.78, 31.43], [-11.05, 0.3, 29.93], [-1.21, 2.83, 29.88], [-8.95, 1.52, 29.71], [-11.2, 5.89, 28.35], [-9.94, 2.63, 27.86], [-1.14, 3.06, 26.8], [-11.01, 0.14, 26.86], [-10.98, 4.48, 26.54], [-0.41, 6.25, 25.49], [-8.07, 0.22, 47.25], [-8.87, 5.65, 45.87], [-6.77, 2.59, 45.95], [-6.99, 7.18, 46.04], [-5.74, 5.36, 44.96], [-7.76, 8.27, 44.16], [-7.02, 2.96, 42.87], [-8.94, 5.76, 42.74], [-5.03, 4.32, 42.91], [-7.99, 0.12, 41.25], [-6.03, 5.78, 41.25], [-8.97, 5.78, 39.61], [-7.01, 2.95, 39.61], [-7.01, 7.2, 39.61], [-6.03, 5.78, 37.98], [-7.99, 0.12, 37.98], [-7.01, 2.95, 36.34], [-8.97, 5.78, 36.34], [-5.06, 4.37, 36.34], [-7.99, 0.12, 34.71], [-6.03, 5.78, 34.71], [-8.97, 5.78, 33.07], [-7.01, 2.95, 33.07], [-7.01, 7.2, 33.07], [-6.03, 5.78, 31.43], [-7.99, 0.12, 31.43], [-7.09, 3.02, 29.92], [-8.88, 5.7, 30.1], [-5.06, 4.25, 29.63], [-8.11, 8.03, 28.37], [-5.77, 5.98, 27.98], [-8.73, 4.93, 25.66], [-6.9, 2.39, 25.01], [-7.43, 6.8, 26.51], [-8.54, 8.44, 25.39], [-4.16, 3.05, 47.25], [-4.96, -0.0, 45.87], [-2.85, 5.42, 45.95], [-3.08, 1.52, 46.04], [-1.82, 8.19, 44.96], [-3.85, 2.61, 44.16], [-3.11, 5.79, 42.87], [-5.03, 0.1, 42.74], [-1.12, 7.15, 42.91], [-4.08, 2.95, 41.25], [-2.12, 0.12, 41.25], [-5.06, 0.12, 39.61], [-3.1, 5.78, 39.61], [-3.1, 1.54, 39.61], [-2.12, 0.12, 37.98], [-4.08, 2.95, 37.98], [-3.1, 5.78, 36.34], [-5.06, 0.12, 36.34], [-1.14, 7.2, 36.34], [-4.08, 2.95, 34.71], [-2.12, 0.12, 34.71], [-5.06, 0.12, 33.07], [-3.1, 5.78, 33.07], [-3.1, 1.54, 33.07], [-2.12, 0.12, 31.43], [-4.08, 2.95, 31.43], [-2.93, 5.63, 29.64], [-5.14, 0.05, 29.86], [-1.06, 7.17, 29.8], [-4.04, 2.44, 28.45], [-1.93, 8.4, 27.96], [-4.51, 0.1, 25.77], [-3.01, 6.05, 26.71], [-3.19, 1.95, 26.35], [-4.32, 3.83, 25.58]], "largest_force_eV_per_A": 0.04}, "notes_on_the_results": {"warnings": ["Ca₃PN's bare levels, and so the dipole, are those of its partly filled plane, and may be far from a real surface's. So may the line-up, where the crystals hardly bond.", "The joined cell has rearranged, moving an atom of P in Ca₃PN by 1.6 Å, and another search could end elsewhere.", "The crystals have begun to react or mix, and the values include that. These atoms have lost at least half of their shortest bonds to their own crystal, and are bonded to the other: 1 Ca of Ca₃PN (from N to O)."]}, "run_times": ["structure search with the learned potential PET-MAD and D3 (225 atoms): 472 s on 16 vCPUs (Intel Xeon).", "r²SCAN+rVV10 potentials and edges of a bulk crystal in our DFT code, 2 runs (5 to 20 atoms): 4 to 8 s each on 16 vCPUs (AMD EPYC).", "HSE06 band edges of a bulk crystal in our DFT code (20 atoms): 29 s on 60 vCPUs (AMD EPYC).", "HSE06 band edges of a bulk crystal in our DFT code (5 atoms): 7 s on 16 vCPUs (AMD EPYC).", "r²SCAN+rVV10 relaxation of a slab in our DFT code, 3 runs (105 to 225 atoms): 126 to 1,675 s each on 16 vCPUs (Intel Xeon).", "r²SCAN+rVV10 single point of a slab in our DFT code, 3 runs (105 to 225 atoms): 228 to 656 s each on 16 vCPUs (Intel Xeon)."]}